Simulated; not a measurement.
{"property": "segregation of a dopant, solute or vacancy to a planar fault", "host": "Nb", "host_structure": "bcc", "fault": "coherent twin boundary on (1 1 2)", "guest": "Pt on a site of Nb", "series": ["Guests on sites of Nb at the coherent twin boundary on (1 1 2) in bcc Nb"], "definition": "A segregation energy is that of the cell with the guest at a site, less that with it at the reference, 8.8 Å from the fault's middle. A negative one means that the fault binds the guest. The crystal is mirrored across the boundary. As the clean fault relaxed, its two sides moved 0.5 Å sideways from the ideal structure's.", "method": "r²SCAN, with plane waves and PAW, in a fixed periodic cell of 156 sites, in which the faults lie 18 Å apart and the guest 9.3 Å from its images. The learned potential PET-MAD, which knows no charge, relaxed 15 starts, with the guest or its neighbours pushed off each site. r²SCAN relaxed every atom, from each ideal site, keeping each start's symmetry, with each grain's centre held sideways. The plane waves faded out smoothly about a cutoff of 570 eV, with Gaussian smearing of 0.2 eV, and energies are taken to zero width. It was relaxed on 4×4×1 k-points, and its energy is on 7×6×2 (generalised). The DFT code's search for lower electronic states ran on each final structure, on the coarser mesh, and included magnetic ones. PBEsol and RPBE repeated the main sites as single points on r²SCAN's structures, at 330 and 330 eV. The structures were scaled by 0.991 for PBEsol and 1.008 for RPBE, which brings the pure host to that functional's own volume. There is no spin–orbit coupling, and no vibration or temperature. Neighbours are listed out to 3.49 Å, or to 1.22 times the nearest one's distance if that is more.", "known_errors": "These segregation energies haven't been checked against measurements. Wider or longer cells, or denser k-meshes, moved the energies of ten substitutional solutes in nonmagnetic elemental metals by 0.005 eV (5%) on average, and at most by 0.02. Larger cells weren't tried in compounds. A search with three times the starts and no symmetry changed one of 13 cases drawn at random, none of them an interstitial, by over 0.01 eV. That was Ni in TiN, by 0.06, which can leave its site in several directions. A metal's expansion is an estimate, corrected by the finer mesh's stress and a guessed stiffness, and can differ by 0.05 Å from its relaxed structure's.", "segregation_energy_on_the_site_nearest_the_fault's_middle_eV": {"r2SCAN": 0.061, "PBEsol": 0.061, "RPBE": 0.043}, "agreement": "The methods agree on the sign. They span 0.018, or 33% of their mean size.", "sites": [{"height_ang": -0.68, "segregation_energy_eV": {"r2SCAN": 0.061, "PBEsol": 0.061, "RPBE": 0.043}, "r2SCAN": {"without_the_guest": {"neighbours_ang": "1 Nb at 2.805, 2 Nb at 2.842, 2 Nb at 2.861, 1 Nb at 2.908, 4 Nb at 3.060, 1 Nb at 3.242, 2 Nb at 3.380", "bader_charge_e": 0.01}, "neighbours_ang": "2 Nb at 2.807, 1 Nb at 2.823, 1 Nb at 2.828, 1 Nb at 2.856, 1 Nb at 2.869, 2 Nb at 3.034, 2 Nb at 3.061, 1 Nb at 3.192, 2 Nb at 3.366", "move_off_the_site_ang": 0.06, "bader_charge_e": -1.85, "segregation_on_the_coarser_mesh_eV": 0.077}}, {"height_ang": -2.06, "segregation_energy_eV": {"r2SCAN": 0.234, "PBEsol": 0.238, "RPBE": 0.191}, "r2SCAN": {"without_the_guest": {"neighbours_ang": "1 Nb at 2.805, 1 Nb at 2.829, 4 Nb at 2.844, 2 Nb at 2.861, 1 Nb at 3.287, 2 Nb at 3.299, 2 Nb at 3.380", "bader_charge_e": -0.03}, "neighbours_ang": "1 Nb at 2.805, 2 Nb at 2.830, 1 Nb at 2.836, 1 Nb at 2.853, 3 Nb at 2.862, 1 Nb at 3.206, 2 Nb at 3.262, 2 Nb at 3.373", "move_off_the_site_ang": 0.08, "bader_charge_e": -1.86, "segregation_on_the_coarser_mesh_eV": 0.232}}, {"height_ang": -3.38, "segregation_energy_eV": {"r2SCAN": 0.131}, "r2SCAN": {"without_the_guest": {"neighbours_ang": "2 Nb at 2.846, 1 Nb at 2.851, 2 Nb at 2.861, 2 Nb at 2.866, 1 Nb at 2.908, 1 Nb at 3.242, 2 Nb at 3.289, 2 Nb at 3.299, 1 Nb at 3.320", "bader_charge_e": 0.02}, "neighbours_ang": "1 Nb at 2.848, 1 Nb at 2.854, 4 Nb at 2.860, 1 Nb at 2.870, 1 Nb at 2.892, 1 Nb at 3.218, 2 Nb at 3.263, 2 Nb at 3.276, 1 Nb at 3.296", "move_off_the_site_ang": 0.02, "bader_charge_e": -1.87, "segregation_on_the_coarser_mesh_eV": 0.129}}, {"height_ang": -7.44, "segregation_energy_eV": {"r2SCAN": -0.015}, "r2SCAN": {"without_the_guest": {"neighbours_ang": "5 Nb at 2.859, 3 Nb at 2.866, 1 Nb at 3.295, 4 Nb at 3.304, 1 Nb at 3.319", "bader_charge_e": 0.0}, "neighbours_ang": "1 Nb at 2.846, 6 Nb at 2.860, 1 Nb at 2.869, 1 Nb at 3.273, 4 Nb at 3.288, 1 Nb at 3.293", "move_off_the_site_ang": 0.0, "bader_charge_e": -1.88, "segregation_on_the_coarser_mesh_eV": -0.01}}, {"height_ang": -8.78, "role": "the reference", "stands_at_eV": 0.0, "r2SCAN": {"without_the_guest": {"neighbours_ang": "8 Nb at 2.861, 6 Nb at 3.305", "bader_charge_e": 0.0}, "neighbours_ang": "2 Nb at 2.851, 4 Nb at 2.858, 2 Nb at 2.865, 2 Nb at 3.281, 4 Nb at 3.289", "move_off_the_site_ang": 0.0, "bader_charge_e": -1.88}}], "relaxation_volume_at_the_reference_from_the_cell's_pressure_r2SCAN_ang3": -4.7, "clean_fault_r2SCAN": {"energy_mJ_per_m2": 239, "expansion_along_the_normal_ang": 0.03, "volume_for_each_site_ang3": 18.06}, "perfect_crystal_r2SCAN": {"space_group": "Im-3m (229)", "unstrained_cell_to_which_the_indices_refer": {"a_ang": 3.304, "b_ang": 3.304, "c_ang": 3.304, "alpha": 90.0, "beta": 90.0, "gamma": 90.0}, "bulk_modulus_at_fixed_shape_and_sites_GPa": 174}, "structures_r2SCAN": {"about": "The atoms are those nearest the guest, in Å from it, with z along the fault's normal.", "cell_ang": [[0.0, -9.344, 0.0], [8.583, 4.672, 0.0], [0.0, 0.0, 35.13]], "at_a_height_of_-0.68_ang": ["Pt 0.000 0.000 0.000", "Nb 0.842 -2.330 -1.321", "Nb 0.842 2.330 -1.321", "Nb -0.596 0.000 2.760", "Nb -1.067 0.000 -2.619", "Nb -2.855 0.000 0.054", "Nb 2.868 0.000 0.079", "Nb 1.416 -2.287 1.404", "Nb 1.416 2.287 1.404", "Nb -1.436 2.306 1.411", "Nb -1.436 -2.306 1.411", "Nb 1.814 0.000 -2.627", "Nb -2.014 2.351 -1.321", "Nb -2.014 -2.351 -1.321", "Nb 2.290 0.000 2.834", "Nb -3.453 0.000 2.789", "Nb 3.703 -2.327 -1.297", "Nb 3.703 2.327 -1.297", "Nb -0.094 -2.331 -3.966", "Nb -0.094 2.331 -3.966", "Nb 0.019 4.672 0.078", "Nb 0.347 -2.321 4.097", "Nb 0.347 2.321 4.097", "Nb -3.925 0.000 -2.628", "Nb -4.289 2.336 1.420", "Nb -4.289 -2.336 1.420"], "at_the_reference": ["Pt 0.000 0.000 0.000", "Nb 0.951 0.000 2.688", "Nb -0.951 0.000 -2.688", "Nb 0.952 -2.336 -1.343", "Nb -0.952 2.336 1.343", "Nb 0.952 2.336 -1.343", "Nb -0.952 -2.336 1.343", "Nb 2.865 0.000 -0.001", "Nb -2.865 0.000 0.001", "Nb 1.896 0.000 -2.678", "Nb -1.896 0.000 2.678", "Nb 1.902 -2.329 1.332", "Nb -1.902 2.329 -1.332", "Nb 1.902 2.329 1.332", "Nb -1.902 -2.329 -1.332", "Nb 0.004 -2.334 4.032", "Nb -0.004 -2.334 -4.032", "Nb 0.004 2.334 4.032", "Nb -0.004 2.334 -4.032", "Nb 3.811 0.000 2.684", "Nb -3.811 0.000 -2.684", "Nb -3.816 2.338 1.333", "Nb 3.816 -2.338 -1.333", "Nb -3.816 -2.338 1.333", "Nb 3.816 2.338 -1.333", "Nb 0.000 4.672 0.000"]}, "run_times": ["r²SCAN relaxation of the perfect crystal, in the DFT code (1 atoms): 10 s on 8 vCPUs (AMD EPYC).", "a search of a boundary's structures on the learned potential PET-MAD (26 atoms): 52 s on 16 vCPUs (AMD EPYC).", "r²SCAN relaxation of a fault, with single points of it and of the perfect crystal, in the DFT code (26 atoms): 2,596 s on 16 vCPUs (Intel Xeon).", "a search of a guest's sites and forms on the learned potential PET-MAD (156 atoms): 57 s on 16 vCPUs (AMD EPYC).", "r²SCAN runs of the wide cell without a guest, in the DFT code, 2 runs (156 atoms): 401 to 1,792 s each on 16 vCPUs (AMD EPYC, AMD EPYC 9755).", "r²SCAN relaxation and single point of a guest at one site, in the DFT code, 5 runs (156 atoms): 1,861 to 7,471 s each on 32 vCPUs (AMD EPYC, Intel Xeon).", "PBEsol search for the perfect crystal's volume, in the DFT code (1 atoms): 4 s on 8 vCPUs (AMD EPYC).", "PBEsol single points on r²SCAN's structures, in the DFT code, 3 runs (156 atoms): 1,080 to 1,119 s each on 16 vCPUs (AMD EPYC, AMD EPYC 9755).", "RPBE search for the perfect crystal's volume, in the DFT code (1 atoms): 4 s on 8 vCPUs (AMD EPYC).", "RPBE single points on r²SCAN's structures, in the DFT code, 3 runs (156 atoms): 1,032 to 1,989 s each on 16 vCPUs (AMD EPYC, AMD EPYC 9755, Intel Xeon 6975P-C)."]}